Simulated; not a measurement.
{"formula": "CdGaCl4", "space_group": "P-1", "property": "effective masses", "method": {"name": "r²SCAN+rVV10 without spin–orbit coupling or phonons, as the bare bands' conductivity masses, averaged over each edge's carriers at 300 K", "program": "The DFT code and BoltzTraP2 26.3.1", "known_error": "We have no test on bands as narrow as its holes', whose masses depend strongly on the functional, and whose real carriers often hop as small polarons, while in our tests the electrons' masses of 12 semiconductors were 8% off HSE06's."}, "notes": ["A carrier's mass is the harmonic mean over directions.", "The distance to the next band is the least at one k-point, among the states within 0.1 eV of the edge.", "Coordinates of k are in the reciprocal axes of the conventional cell.", "The remaining notes are on the crystal's structure and ground state.", "The gap of a halide in r²SCAN+rVV10 is typically 25 to 35% too narrow, by our tests."], "values": {"electron_mass_mₑ": 0.76, "electron_masses_by_direction_mₑ": {"at 28° from a": 0.68, "at 11° from the normal to the ac plane": 0.73, "at 18° from c": 0.9}, "electron_mass_within_layers_mₑ": 0.73, "electron_density_of_states_mass_mₑ": 0.73, "effective_density_of_conduction_states_at_300_K_per_cm3": 1.6e+19, "conduction_bottom_at": "zone-boundary point k = (0, 0, 0.5)", "distance_to_the_next_conduction_band_eV": 0.57, "hole_mass_mₑ": 6.3, "hole_masses_by_direction_mₑ": {"at 23° from [11−1]": 4.1, "at 19° from [1−10]": 6.8, "at 4° from [011]": 12}, "hole_mass_within_layers_mₑ": 6.0, "hole_density_of_states_mass_mₑ": 8.7, "effective_density_of_valence_states_at_300_K_per_cm3": 6.4e+20, "valence_top_at": "zone-boundary point k = (0.5, 0.5, 0)", "distance_to_the_next_valence_band_eV": 1.55}, "structure": {"cell": {"a": 6.43, "b": 6.43, "c": 9.253, "alpha": 82.93, "beta": 76.44, "gamma": 59.72}, "sites": [["Cd", "2i", 0.0532, 0.4922, 0.3556], ["Ga", "2i", 0.2508, 0.8343, 0.7398], ["Cl", "2i", 0.0924, 0.8383, 0.1732], ["Cl", "2i", 0.2042, 0.5233, 0.8292], ["Cl", "2i", 0.3342, 0.8337, 0.5009], ["Cl", "2i", 0.4545, 0.1827, 0.1681]], "relaxed_in": "r²SCAN+rVV10", "starting_structure": "a guess, made by putting other elements into another crystal's structure, and relaxing or resizing it with learned potentials"}, "ground_state": {"method": "r²SCAN+rVV10", "program": "dft", "energy_above_hull_meV_per_atom": 52, "magnetic_order": "none"}, "run_times": {"this_property": ["r²SCAN+rVV10 single point with band energies, 5 runs (12 atoms, 32 k-points): from 11 s (bands at 99 k-points) to 26 s (bands at 320 k-points) on 16 vCPUs, summing to 1.7 min.", "BoltzTraP2, band interpolation and Boltzmann transport (12 atoms, 3 bands, 617 irreducible k-points): 6 s on 4 vCPUs (AMD EPYC).", "Together these used 27 vCPU-minutes."]}}